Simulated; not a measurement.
{"material": "Ta3AlC2", "structure_type": "312 MAX phase", "space_group": "P6_3/mmc (194)", "method": "Plane-wave PAW DFT, on a perfect, fully ordered crystal. r²SCAN, PBEsol and RPBE each relaxed it at 0 K within its space group, and searched its primitive cell for a lower electronic or magnetic state. Each keeps its own lattice. The main method is r²SCAN, whose lattice and moments any further method takes, with no such search. Spin–orbit coupling is left out unless it's named. The values are thermal means at 295 K over the interpolated bands' Fermi surface, of both spins. ρλ is the resistivity times the mean free path if every state has the same path, and at equal specularity and reflection a lower one usually means that walls and grain boundaries cost less. Its mean is that of the mean conductivity. The ballistic conductance is per area of the named plane. Sheets are counted in the double-zone scheme where the space group sticks bands together. These values have no lab check of their own.", "conventional_cell_by_method": {"r²SCAN": {"a_A": 3.0876, "c_A": 19.1877}, "PBEsol": {"a_A": 3.0752, "c_A": 19.0997}, "RPBE": {"a_A": 3.1156, "c_A": 19.3499}}, "primitive_cell_in_r²SCAN": {"vectors_A": [[3.0876, 0.0, 0.0], [-1.5438, 2.6739, 0.0], [0.0, 0.0, 19.1877]], "fractional_sites": [["Ta", 0.3333, 0.6667, 0.1342], ["Ta", 0.6667, 0.3333, 0.6342], ["Ta", 0.3333, 0.6667, 0.3658], ["Ta", 0.6667, 0.3333, 0.8658], ["Ta", 0.0, 0.0, 0.5], ["Ta", 0.0, 0.0, 0.0], ["Al", 0.0, 0.0, 0.25], ["Al", 0.0, 0.0, 0.75], ["C", 0.6667, 0.3333, 0.4318], ["C", 0.6667, 0.3333, 0.0682], ["C", 0.3333, 0.6667, 0.5682], ["C", 0.3333, 0.6667, 0.9318]]}, "doubts": ["Some of these results are doubtful; see the notes after them."], "by_method": {"r²SCAN": {"rho_lambda_1e-16_ohm_m2": {"along a": 72.3, "along c": 94.6, "mean": 78.5}, "ballistic_conductance_1e15_S_m2": {"(0001)": 0.0821, "(10-10)": 0.0995, "(11-20)": 0.1, "(10-11)": 0.0993, "mean over all planes": 0.0956}, "area_of_both_spins_per_A2": 3.9, "mean_speed_1e5_m_s": 4.92, "states_per_eV_and_atom": 0.0666}, "PBEsol": {"rho_lambda_1e-16_ohm_m2": {"along a": 64.2, "along c": 83.3, "mean": 69.5}, "ballistic_conductance_1e15_S_m2": {"(0001)": 0.0936, "(10-10)": 0.113, "(11-20)": 0.113, "(10-11)": 0.112, "mean over all planes": 0.108}, "area_of_both_spins_per_A2": 4.4, "mean_speed_1e5_m_s": 4.8, "states_per_eV_and_atom": 0.0768}, "RPBE": {"rho_lambda_1e-16_ohm_m2": {"along a": 68.1, "along c": 90.1, "mean": 74.1}, "ballistic_conductance_1e15_S_m2": {"(0001)": 0.087, "(10-10)": 0.106, "(11-20)": 0.107, "(10-11)": 0.106, "mean over all planes": 0.101}, "area_of_both_spins_per_A2": 4.13, "mean_speed_1e5_m_s": 4.61, "states_per_eV_and_atom": 0.0778}, "r²SCAN with spin–orbit coupling": {"rho_lambda_1e-16_ohm_m2": {"along a": 111.0, "along c": 131.0, "mean": 117.0}, "ballistic_conductance_1e15_S_m2": {"(0001)": 0.0585, "(10-10)": 0.0659, "(11-20)": 0.066, "(10-11)": 0.0658, "mean over all planes": 0.064}, "area_of_both_spins_per_A2": 2.61, "mean_speed_1e5_m_s": 3.95, "states_per_eV_and_atom": 0.0565}, "LAK": {"rho_lambda_1e-16_ohm_m2": {"along a": 80.2, "along c": 108.0, "mean": 87.8}, "ballistic_conductance_1e15_S_m2": {"(0001)": 0.072, "(10-10)": 0.0892, "(11-20)": 0.0903, "(10-11)": 0.089, "mean over all planes": 0.0854}, "area_of_both_spins_per_A2": 3.48, "mean_speed_1e5_m_s": 5.02, "states_per_eV_and_atom": 0.0583}, "TASK": {"rho_lambda_1e-16_ohm_m2": {"along a": 74.8, "along c": 97.5, "mean": 81.1}, "ballistic_conductance_1e15_S_m2": {"(0001)": 0.0796, "(10-10)": 0.0962, "(11-20)": 0.0972, "(10-11)": 0.096, "mean over all planes": 0.0925}, "area_of_both_spins_per_A2": 3.77, "mean_speed_1e5_m_s": 5.17, "states_per_eV_and_atom": 0.0614}, "HSE06": {"rho_lambda_1e-16_ohm_m2": {"along a": 80.1, "along c": 106.0, "mean": 87.1}, "ballistic_conductance_1e15_S_m2": {"(0001)": 0.0729, "(10-10)": 0.0894, "(11-20)": 0.0904, "(10-11)": 0.0893, "mean over all planes": 0.0861}, "area_of_both_spins_per_A2": 3.51, "mean_speed_1e5_m_s": 5.7, "states_per_eV_and_atom": 0.0515}}, "mean_rho_lambda": {"range_across_methods_as_percent_of_their_mean": 56.0, "over_copper's_in_the_same_functional": {"r²SCAN": 11.9, "PBEsol": 10.7, "RPBE": 10.7, "r²SCAN with spin–orbit coupling": 17.8, "LAK": 13.3, "TASK": 12.3, "HSE06": 13.2}}, "sheets_in_r²SCAN_at_0_K_with_at_least_1_percent_of_the_area": [{"copies": 6, "form": "closed, around holes", "percent_of_the_area": 47.0, "mean_speed_1e5_m_s": 4.69}, {"copies": 6, "form": "closed, around electrons", "percent_of_the_area": 39.0, "mean_speed_1e5_m_s": 5.25}, {"copies": 6, "form": "closed, around electrons", "percent_of_the_area": 13.0, "mean_speed_1e5_m_s": 4.67}], "percent_of_the_projected_states_within_0.1_eV_of_the_Fermi_level_in_r²SCAN": {"Ta p": 1, "Ta d": 86, "Al p": 5, "Al d": 1, "C p": 7}, "notes_on_the_results": {"doubts": ["In HSE06 the program found a gap on its coarse mesh, and warned that it may be false."]}, "run_times": ["r²SCAN relaxation of the crystal, with a search for lower electronic states, in the DFT code (12 atoms): 68 s on 32 vCPUs (AMD EPYC).", "PBEsol relaxation of the crystal, with a search for lower electronic states, in the DFT code (12 atoms): 76 s on 32 vCPUs (AMD EPYC).", "RPBE relaxation of the crystal, with a search for lower electronic states, in the DFT code (12 atoms): 139 s on 32 vCPUs (Intel Xeon).", "r²SCAN Fermi surface, in the DFT code (12 atoms): 48 s on 16 vCPUs (AMD EPYC).", "PBEsol Fermi surface, in the DFT code (12 atoms): 23 s on 16 vCPUs (AMD EPYC).", "RPBE Fermi surface, in the DFT code (12 atoms): 34 s on 16 vCPUs (AMD EPYC).", "r²SCAN with spin–orbit coupling Fermi surface, in the DFT code (12 atoms): 137 s on 16 vCPUs (AMD EPYC).", "LAK Fermi surface, in the DFT code (12 atoms): 34 s on 16 vCPUs (AMD EPYC).", "TASK Fermi surface, in the DFT code (12 atoms): 39 s on 16 vCPUs (AMD EPYC).", "HSE06 Fermi surface, in the DFT code (12 atoms): 78 s on 16 vCPUs (AMD EPYC)."]}